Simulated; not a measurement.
{"property": "segregation of a dopant, solute or vacancy to a planar fault", "host": "Ti", "host_structure": "hcp", "fault": "top of the slip by 1/3[-1 2 -1 0] on (1 0 -1 0)", "guest": "Cr on a site of Ti", "series": ["Guests on sites of Ti at the top of the slip by 1/3[-1 2 -1 0] on (1 0 -1 0) in hcp Ti"], "definition": "A segregation energy is that of the cell with the guest at a site, less that with it at the reference, 11.1 Å from the fault's middle. A negative one means that the fault binds the guest. The crystal has slipped by 0.35 of the vector, where its energy is highest, so a negative one lowers the barrier to slip.", "method": "r²SCAN, with plane waves and PAW, in a fixed periodic cell of 144 sites, in which the faults lie 23 Å apart and the guest 11.0 Å from its images. The learned potential PET-MAD, which knows no charge, relaxed 15 starts, with the guest or its neighbours pushed off each site. r²SCAN relaxed every atom, from each ideal site, keeping each start's symmetry, with each atomic plane's centre held sideways. The plane waves faded out smoothly about a cutoff of 480 eV, with Gaussian smearing of 0.2 eV, and energies are taken to zero width. It was relaxed on 3×3×1 k-points, and its energy is on 6×6×2. The DFT code's search for lower electronic states ran on each final structure, on the coarser mesh, and included magnetic ones. PBEsol and RPBE repeated the main sites as single points on r²SCAN's structures, at 390 and 390 eV. The structures were scaled by 0.989 for PBEsol and 1.011 for RPBE, which brings the pure host to that functional's own volume. There is no spin–orbit coupling, and no vibration or temperature. Neighbours are listed out to 3.51 Å, or to 1.22 times the nearest one's distance if that is more.", "known_errors": "These segregation energies haven't been checked against measurements. Wider or longer cells, or denser k-meshes, moved the energies of ten substitutional solutes in nonmagnetic elemental metals by 0.005 eV (5%) on average, and at most by 0.02. Larger cells weren't tried in compounds. A search with three times the starts and no symmetry changed one of 13 cases drawn at random, none of them an interstitial, by over 0.01 eV. That was Ni in TiN, by 0.06, which can leave its site in several directions. A metal's expansion is an estimate, corrected by the finer mesh's stress and a guessed stiffness, and can differ by 0.05 Å from its relaxed structure's.", "doubts": ["Some of these results are doubtful; see the notes after them."], "segregation_energy_on_the_site_nearest_the_fault's_middle_eV": {"PBEsol": -0.051, "RPBE": -0.072}, "sites": [{"height_ang": -0.81, "segregation_energy_eV": {"PBEsol": -0.051, "RPBE": -0.072}, "r2SCAN": {"without_the_guest": {"neighbours_ang": "1 Ti at 2.703, 6 Ti at 2.935, 2 Ti at 2.994, 2 Ti at 3.014, 2 Ti at 3.416", "moment_muB": -0.44}, "neighbours_ang": "1 Ti at 2.607, 1 Ti at 2.879, 2 Ti at 2.901, 2 Ti at 2.906, 2 Ti at 2.964, 2 Ti at 3.008, 1 Ti at 3.035, 2 Ti at 3.483", "move_off_the_site_ang": 0.07, "moment_muB": 3.21}}, {"height_ang": -1.85, "segregation_energy_eV": {"PBEsol": -0.16, "RPBE": -0.138}, "r2SCAN": {"without_the_guest": {"neighbours_ang": "1 Ti at 2.703, 2 Ti at 2.801, 2 Ti at 2.898, 6 Ti at 2.935", "moment_muB": 0.41}, "neighbours_ang": "1 Ti at 2.629, 1 Ti at 2.748, 2 Ti at 2.776, 2 Ti at 2.887, 3 Ti at 2.905, 1 Ti at 2.928, 1 Ti at 3.057", "move_off_the_site_ang": 0.13, "moment_muB": 3.09}}, {"height_ang": -3.42, "r2SCAN": {"without_the_guest": {"neighbours_ang": "2 Ti at 2.801, 4 Ti at 2.898, 2 Ti at 2.936, 2 Ti at 2.957, 2 Ti at 2.994", "moment_muB": 0.0}, "neighbours_ang": "2 Ti at 2.756, 2 Ti at 2.871, 2 Ti at 2.879, 1 Ti at 2.888, 3 Ti at 2.932, 1 Ti at 2.967, 1 Ti at 3.061", "move_off_the_site_ang": 0.04, "moment_muB": 3.14}}, {"height_ang": -9.42, "r2SCAN": {"without_the_guest": {"neighbours_ang": "2 Ti at 2.866, 4 Ti at 2.879, 6 Ti at 2.936", "moment_muB": -0.01}, "neighbours_ang": "2 Ti at 2.840, 4 Ti at 2.856, 2 Ti at 2.917, 2 Ti at 2.928, 2 Ti at 2.933", "move_off_the_site_ang": 0.01, "moment_muB": 3.16}}, {"height_ang": 11.1, "role": "the reference", "stands_at_eV": 0.0, "r2SCAN": {"without_the_guest": {"neighbours_ang": "2 Ti at 2.866, 4 Ti at 2.876, 4 Ti at 2.936, 2 Ti at 2.943", "moment_muB": -0.0}, "neighbours_ang": "2 Ti at 2.836, 4 Ti at 2.853, 2 Ti at 2.921, 2 Ti at 2.927, 2 Ti at 2.942", "move_off_the_site_ang": 0.01, "moment_muB": 3.16}}], "clean_fault_r2SCAN": {"energy_mJ_per_m2": 294, "expansion_along_the_normal_ang": 0.18, "volume_for_each_site_ang3": 17.45}, "perfect_crystal_r2SCAN": {"space_group": "P6_3/mmc (194)", "unstrained_cell_to_which_the_indices_refer": {"a_ang": 2.936, "b_ang": 2.936, "c_ang": 4.639, "alpha": 90.0, "beta": 90.0, "gamma": 120.0}, "bulk_modulus_at_fixed_shape_and_sites_GPa": 117}, "structures_r2SCAN": {"about": "The atoms are those nearest the guest, in Å from it, with z along the fault's normal.", "cell_ang": [[5.872, -9.278, 0.0], [5.872, 9.278, 0.0], [0.44, 0.0, 23.067]], "at_a_height_of_-0.81_ang": ["Cr 0.000 0.000 0.000", "Ti 0.515 0.000 2.556", "Ti -2.879 0.000 -0.003", "Ti -1.391 2.299 -1.094", "Ti -1.391 -2.299 -1.094", "Ti 1.490 2.276 -1.024", "Ti 1.490 -2.276 -1.024", "Ti -0.978 2.319 1.565", "Ti -0.978 -2.319 1.565", "Ti 3.006 0.000 0.098", "Ti -1.394 0.000 -2.667", "Ti 1.494 0.000 -2.641", "Ti 1.995 2.319 1.665", "Ti 1.995 -2.319 1.665", "Ti -2.444 0.000 2.630", "Ti 0.057 2.332 -3.599", "Ti 0.057 -2.332 -3.599", "Ti 3.462 0.000 2.706", "Ti 0.049 4.650 -0.086", "Ti 0.049 -4.650 -0.086", "Ti 0.491 2.315 4.189", "Ti 0.491 -2.315 4.189", "Ti -3.908 -2.316 1.614", "Ti -3.908 2.316 1.614", "Ti -4.315 -2.321 -1.065", "Ti -4.315 2.321 -1.065", "Ti -4.336 0.000 -2.634", "Ti -2.887 -2.316 -3.581", "Ti -2.887 2.316 -3.581", "Ti 4.430 0.000 -2.636"], "at_the_reference": ["Cr 0.000 0.000 0.000", "Ti 0.001 -2.292 -1.669", "Ti 0.001 2.292 -1.669", "Ti -1.453 -2.304 0.844", "Ti -1.453 2.304 0.844", "Ti 1.454 -2.305 0.844", "Ti 1.454 2.305 0.844", "Ti 1.436 0.000 2.543", "Ti -1.436 0.000 2.544", "Ti 2.927 0.000 -0.042", "Ti -2.926 0.000 -0.042", "Ti -1.494 0.000 -2.533", "Ti 1.496 0.000 -2.534", "Ti -2.957 -2.338 -1.703", "Ti -2.957 2.338 -1.703", "Ti 2.958 -2.338 -1.703", "Ti 2.958 2.338 -1.703", "Ti 0.000 -2.336 3.428", "Ti 0.000 2.336 3.428", "Ti 0.001 4.611 -0.012", "Ti 0.001 -4.611 -0.012", "Ti -1.465 -2.315 -4.227", "Ti -1.465 2.315 -4.227", "Ti 1.466 -2.315 -4.227", "Ti 1.466 2.315 -4.227", "Ti 4.403 -2.317 0.848", "Ti 4.403 2.317 0.848", "Ti -2.933 -2.317 3.396", "Ti -2.933 2.317 3.396", "Ti 2.934 -2.317 3.396"]}, "notes_on_the_results": {"doubts": ["In PBEsol the largest moments at the main sites are 2.24, 2.11 and 1.77 μB, unlike r²SCAN's, so its energies are of another magnetic state.", "r²SCAN magnetised the whole cell, though the host isn't a magnet."]}, "run_times": ["r²SCAN relaxation of the perfect crystal, in the DFT code (2 atoms): 17 s on 8 vCPUs (AMD EPYC).", "r²SCAN single points of the perfect crystal, in the DFT code (18 atoms): 259 s on 8 vCPUs (AMD EPYC).", "r²SCAN relaxations and single points along a slip, in the DFT code, 2 runs (18 atoms): 1,032 to 3,156 s each on 16 vCPUs (AMD EPYC).", "a search of a guest's sites and forms on the learned potential PET-MAD (144 atoms): 36 s on 16 vCPUs (AMD EPYC).", "r²SCAN runs of the wide cell without a guest, in the DFT code, 2 runs (144 atoms): 326 to 595 s each on 16 vCPUs (AMD EPYC, Intel Xeon).", "r²SCAN relaxation and single point of a guest at one site, in the DFT code (144 atoms): 3,863 s on 32 vCPUs (AMD EPYC 9755).", "r²SCAN relaxation and single point of a guest at one site, in the DFT code, 4 runs (144 atoms): 141 to 256 s each on one H100.", "PBEsol search for the perfect crystal's volume, in the DFT code (2 atoms): 5 s on 8 vCPUs (AMD EPYC).", "PBEsol single points on r²SCAN's structures, in the DFT code, 3 runs (144 atoms): 1,289 to 2,867 s each on 16 vCPUs (AMD EPYC 9755, Intel Xeon).", "RPBE search for the perfect crystal's volume, in the DFT code (2 atoms): 7 s on 8 vCPUs (AMD EPYC).", "RPBE single points on r²SCAN's structures, in the DFT code, 3 runs (144 atoms): 34 to 58 s each on one H100."]}